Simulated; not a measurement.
{"formula": "Mg2Ni3Si2", "space_group": "Pmma", "property": "plasma frequency and Fermi velocity", "method": {"name": "r²SCAN", "program": "The DFT code and BoltzTraP2 26.3.1", "known_error": "In our tests on 28 metals, its plasma frequencies missed the measured ones by 13% in the median and were mostly too high, most of all in the magnets Fe and FeSn, at 1.7 and 2.6 times the measured."}, "notes": ["BoltzTraP2 interpolated the bands from 462 irreducible k-points. The sums over the Fermi surface are at 300 K, without spin–orbit coupling. The plasma frequency is Drude's, unscreened. All electrons are taken to have one mean free path λ, which isn't calculated. Correlations that make electrons heavier are left out."], "structure": {"cell": {"a": 8.411, "b": 3.81, "c": 6.165}, "sites": [["Mg", "2a", 0, 0, 0], ["Mg", "2f", 0.25, 0.5, 0.3706], ["Ni", "2e", 0.25, 0, 0.7193], ["Ni", "4j", 0.0552, 0.5, 0.6867], ["Si", "2c", 0, 0, 0.5], ["Si", "2f", 0.25, 0.5, 0.9387]], "relaxed_in": "r²SCAN", "starting_structure": "a guess, made by putting other elements into a structure that a learned potential had relaxed, and scaling its cell"}, "values": {"plasma_frequency_eV": 3.44, "rms_fermi_velocity_1e5_m_per_s": 4.06, "resistivity_times_mean_free_path_1e-16_ohm_m2": 18.3, "lowest_plasma_frequency_eV": 2.56, "highest_plasma_frequency_eV": 3.95, "resistivity_times_mean_free_path_along_best_axis_1e-16_ohm_m2": 14.7, "resistivity_times_mean_free_path_along_worst_axis_1e-16_ohm_m2": 27.2}, "ground_state": {"method": "r²SCAN", "program": "dft", "energy_above_hull_meV_per_atom": 60, "magnetic_order": "none"}, "notes_on_the_results": {"notes": ["The plasma frequency is 3.95 eV along b, 3.64 along a and 2.56 along c, with a root mean square of 3.44. On their own k-mesh, these sums have 0.39 states per eV and atom at the Fermi level.", "The resistivity times λ is 14.7 × 10⁻¹⁶ Ω m² along b, 16.9 along a and 27.2 along c, with a harmonic mean of 18.3."]}, "run_times": {"this_property": ["r²SCAN single point with band energies, 5 runs (14 atoms, 240 k-points): from 10 s (bands at 75 k-points) to 17 s (bands at 320 k-points) on 16 vCPUs, summing to 70 s.", "BoltzTraP2, band interpolation and Boltzmann transport, 3 runs (14 atoms): from 4 s (8 bands, 75 irreducible k-points) to 5 s (8 bands, 462 irreducible k-points) on 4 vCPUs (AMD EPYC), summing to 13 s.", "Together these used 20 vCPU-minutes."]}}